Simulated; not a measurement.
{"formula": "LiCa2Rh3", "space_group": "R-3m", "property": "Bader charges", "method": {"name": "r²SCAN, with Bader's analysis of the density", "program": "our DFT code", "known_error": "In our tests on over 100 crystals, our DFT code's and VASP's mean charges of an element differed by 0.01 e in the median, and by about 0.3 e at most, in perchlorates, where our DFT code's match a calculation with all the electrons."}, "notes": ["A Bader charge is not an oxidation state: in a salt it's usually smaller, and in an alloy it also counts how the atoms share the space.", "Our own script averages the atoms' charges, and gives any maximum of the density on a bond between two like atoms of a non-metal or metalloid to those atoms.", "Electrons between the atoms, as in an electride, count as an atom's unless the density has a maximum there.", "The remaining notes are on the crystal's structure and ground state.", "r²SCAN can give a metal moments that are too large, or that the real one lacks, and can choose the wrong order."], "caution": "The crystal's structure or ground state is in some doubt; see the notes after the results.", "values": {"mean_charges_e": {"Li": 0.84, "Ca": 1.3, "Rh": -1.14}, "mean_basin_volumes_Å3": {"Li": 3.3, "Ca": 13.6, "Rh": 25.6}}, "structure": {"cell": {"a": 5.329, "c": 13.076}, "sites": [["Li", "3a", 0, 0, 0], ["Ca", "6c", 0, 0, 0.3805], ["Rh", "9d", 0.5, 0, 0.5]], "relaxed_in": "r²SCAN", "starting_structure": "a guess, made by putting other elements into another crystal's structure, and relaxing or resizing it with learned potentials"}, "ground_state": {"method": "r²SCAN", "program": "our DFT code", "energy_above_hull_meV_per_atom": 0, "magnetic_order": "ferromagnetic", "kind_of_order_is_decided_in_this_method": false}, "notes_on_the_results": {"notes": ["The remaining notes are on the crystal's structure and ground state.", "The magnetic order is undecided, since the lowest states are too close to rank with confidence.", "The ground state leaves out spin–orbit coupling, which is strong on Rh, and can change or remove the moments, and with them the order and any gap."]}, "run_times": {"this_property": ["Our DFT code, r²SCAN single point with Bader charges (6 atoms, 1,024 k-points, spin-polarised): 27 s on 4 vCPUs (AMD EPYC)."]}}